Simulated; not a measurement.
{"property": "nucleation of a metal on a surface: a small cluster, flat against heaped", "metal": "Co", "atoms": 2, "substrate": "α-cristobalite SiO₂(101) with 4.9 F per nm²", "series": ["Co clusters on α-cristobalite SiO₂(101) with 4.9 F per nm², by the number of atoms", "Clusters of 2 atoms on α-cristobalite SiO₂(101) with 4.9 F per nm², by the metal", "Clusters of 2 Co atoms, by the substrate"], "slab": "The slab was cut from the bulk crystal, with two sheets of tetrahedra. Its lowest layers are held at the bulk's places, and their cut bonds are capped with H. Its top was annealed with the learned potential PET-MAD-S 1.6, and r²SCAN+rVV10 then chose among several forms. Its cell has 104 atoms.", "method": "Plane-wave PAW DFT, with a dipole correction, a 2×2 k-mesh and 0.03 eV of Gaussian smearing, from which the energies are extrapolated to none. r²SCAN+rVV10 (cutoff 570 eV) chose the structures. PBEsol (510 eV) and rev-vdW-DF2 (510 eV) relaxed those again wherever they give a value, with no wider search. All are on r²SCAN+rVV10's lattice. HSE06+D3(BJ) (510 eV) gives single points on r²SCAN+rVV10's structures. In the DFT code each final energy had a search for lower electronic states with collinear spins, which doesn't try every magnetic order. There is no spin–orbit, zero-point or thermal term, and no vibrations were calculated. The free atom is in each method's lowest state, which needn't be the real atom's.", "search": "The learned potentials PET-MAD-S v1.6.0 and PET-OMat-S v1.0.0 (with D3) and a third one relaxed 350 random, grown and altered starts, and any that split or came within 4.3 Å of its periodic image was dropped. r²SCAN+rVV10 at 450 eV on a 1×1 k-mesh shifted off Γ began to relax 18 of their low structures, and went on with 9, of which 4 had the full settings. A potential also chose some of the relaxations' steps, but every structure here ends on DFT's own forces (at most 0.06 eV/Å, or 0.08 in the other relaxed methods).", "definitions": "A cluster is heaped if an atom sits on top of others, or stands over 1.2 Å above one and clearly further from the slab, so an upright one counts. Any other is called flat, and can be tilted, puckered or even three-dimensional. Either may be a saddle. One under which a bond of the slab has parted counts apart, as reacted. Reactions, alloying and defects weren't searched for. But for their difference, the energies are of the lower of flat and heaped, and a positive binding is a gain.", "known_errors": "This method missed our own marks against measurements. In r²SCAN+rVV10, dimers' binding on metals had a median error of 47% (0.09 eV; always guessing the measured median gives 34%), too strong in 6 of 14, with the right sign in 10 of 11 changes over 0.1 eV. Lone atoms' binding, nearly all on metals, had a median error of 26% (0.53 eV; always guessing the measured median gives 15%), too strong in 21 of 26, with the right sign in 48 of 62 changes over 0.1 eV. Whether the flat cluster of six is the lower gave the observed wetting in 50 of 59 pairs, and wrongly said 'wets' in 9 and 'does not wet' in 0, while guessing that metals alone are wetted gets 50. No nitride, silica or passivated face was among these. A search of twice the effort from another seed, on 25 random pairs of this sort, ended over 0.1 eV lower for 8 of 129 structures and as much higher for 1 (by at most 1.2 eV, or 11% of that one's binding against free atoms). It found 6 forms that the first hadn't, and missed 3. With a denser mesh (and a metal one layer thicker) or a wider sheet, the binding per atom of 12 clusters of four against free atoms moved by at most 0.09 eV (2%). Heaped less flat moved by at most 0.11 eV (10% of its mean size), but for one case whose new search missed the lowest heap, by 2.0 eV.", "note": "Its flat form's atoms differ in height by 1.3 Å, so that form isn't a level layer.", "energies_eV": {"heaped less flat, for the whole cluster (positive if flat is lower)": {"r²SCAN+rVV10": 0.31, "PBEsol": 0.42, "rev-vdW-DF2": 0.14, "HSE06+D3(BJ)": -0.03}, "binding per atom, against lone adatoms": {"r²SCAN+rVV10": 1.16, "PBEsol": 1.82, "rev-vdW-DF2": 1.44, "HSE06+D3(BJ)": 0.75}, "binding of the last atom, against a lone adatom": {"r²SCAN+rVV10": 2.32, "PBEsol": 3.63, "rev-vdW-DF2": 2.88, "HSE06+D3(BJ)": 1.51}, "energy per atom over the bulk metal": {"r²SCAN+rVV10": 3.46, "PBEsol": 3.84, "rev-vdW-DF2": 3.58}, "binding per atom, against free atoms": {"r²SCAN+rVV10": 1.44, "PBEsol": 1.98, "rev-vdW-DF2": 1.59, "HSE06+D3(BJ)": 0.84}}, "agreement_on_the_sign": {"heaped less flat, for the whole cluster (positive if flat is lower)": "too close to tell, as a value is within 0.05 eV of zero", "binding per atom, against lone adatoms": "all 4 methods agree"}, "structures_in_r²SCAN+rVV10": {"surface_cell_ang": [[12.86, 0.0], [-2.05, 12.69]], "flat": {"shape": "a line", "raised_atoms": 0, "distances_between_neighbours_ang": [2.17], "each_atom's_nearest_in_the_slab_ang": ["F 2.06", "O 2.05, Si 2.25, F 2.30"], "heights_over_the_clean_slab's_highest_atom_but_H_ang": [1.34, 0.07], "largest_move_of_a_slab_atom_but_H_ang": 1.37, "bader_charge_e": 0.56, "atoms'_Hirshfeld_moments_muB": [2.2, 1.8], "moment_of_the_cell_muB": 4.0, "highest_filled_and_lowest_empty_level_on_the_mesh_from_the_vacuum_eV": [-4.75, -3.0], "binding_within_the_cluster_lifted_off_and_frozen_eV": 2.01, "binding_of_that_frozen_cluster_to_the_slab_eV": 0.86, "distance_to_its_periodic_image_ang": 11.5, "atoms_from_its_middle_ang": ["Co 0.71 -0.51 0.64", "Co -0.71 0.51 -0.64"], "nearest_slab_atoms_ang": ["O -0.22 1.15 -2.52", "F 2.20 -0.71 -0.77", "Si 1.18 0.21 -1.82", "F -2.58 -0.67 -1.27", "F -2.69 2.74 -0.78", "Si -1.35 1.14 -3.66"]}, "heaped": {"shape": "a line", "raised_atoms": 1, "distances_between_neighbours_ang": [2.16], "each_atom's_nearest_in_the_slab_ang": ["F 3.38", "O 2.20"], "heights_over_the_clean_slab's_highest_atom_but_H_ang": [1.52, 0.28], "largest_move_of_a_slab_atom_but_H_ang": 0.14, "bader_charge_e": 0.11, "atoms'_Hirshfeld_moments_muB": [2.1, 1.9], "moment_of_the_cell_muB": 4.0, "highest_filled_and_lowest_empty_level_on_the_mesh_from_the_vacuum_eV": [-3.65, -2.58], "binding_within_the_cluster_lifted_off_and_frozen_eV": 2.01, "binding_of_that_frozen_cluster_to_the_slab_eV": 0.55, "distance_to_its_periodic_image_ang": 11.2, "atoms_from_its_middle_ang": ["Co 0.86 -0.22 0.62", "Co -0.86 0.22 -0.62"], "nearest_slab_atoms_ang": ["O -2.02 1.03 -2.29", "F -3.59 -0.39 -0.91", "Si -3.39 0.14 -2.37", "Si -1.07 1.88 -3.33", "O 0.40 1.25 -3.36", "O -0.95 -2.16 -2.75", "F 1.95 2.24 -1.42"]}}, "states_in_HSE06+D3(BJ)": {"flat": {"moment_of_the_cell_muB": 4.0, "highest_filled_and_lowest_empty_level_on_the_mesh_from_the_vacuum_eV": [-5.13, -2.61]}, "heaped": {"moment_of_the_cell_muB": 4.0, "highest_filled_and_lowest_empty_level_on_the_mesh_from_the_vacuum_eV": [-4.42, -2.22]}, "clean slab": {"band_edges_from_the_vacuum_on_a_2x2_mesh_through_Gamma_eV": [-10.29, -2.06]}, "D3's_part_of_heaped_less_flat_which_can_jump_with_coordination_eV": -0.06}, "lone_adatom": {"binding_against_the_free_atom_eV": {"r²SCAN+rVV10": 0.28, "PBEsol": 0.16, "rev-vdW-DF2": 0.15, "HSE06+D3(BJ)": 0.08}, "in_r²SCAN+rVV10": {"each_atom's_nearest_in_the_slab_ang": ["O 2.28"], "heights_over_the_clean_slab's_highest_atom_but_H_ang": [0.57], "largest_move_of_a_slab_atom_but_H_ang": 0.1, "bader_charge_e": 0.09, "atoms'_Hirshfeld_moments_muB": [2.9], "moment_of_the_cell_muB": 3.0, "highest_filled_and_lowest_empty_level_on_the_mesh_from_the_vacuum_eV": [-4.56, -3.17]}}, "free_atom's_unpaired_electrons": {"r²SCAN+rVV10": 3.0, "PBEsol": 3.0, "rev-vdW-DF2": 3.0, "HSE06+D3(BJ)": 3.0}, "bulk_metal_cohesive_energy_eV": {"r²SCAN+rVV10": 4.89, "PBEsol": 5.82, "rev-vdW-DF2": 5.17}, "fcc_Co_over_the_hcp_that_is_the_reference_eV": {"r²SCAN+rVV10": -0.04, "PBEsol": 0.02, "rev-vdW-DF2": 0.02}, "clean_slab_in_r²SCAN+rVV10": {"band_edges_from_the_vacuum_on_a_2x2_mesh_through_Gamma_eV": [-9.39, -2.32]}, "run_times": ["relaxations with a learned potential, and not DFT, 6 runs (105 to 106 atoms): 1 to 6 s each on one shared H100.", "search for a cluster's structures on the learned potential PET-MAD-S v1.6.0, 2 runs (105 to 106 atoms): 371 to 963 s each on 8 vCPUs (AMD EPYC).", "search for a cluster's structures on the learned potential PET-OMat-S v1.0.0, 2 runs (105 to 106 atoms): 265 to 479 s each on 8 vCPUs (AMD EPYC, Intel Xeon).", "r²SCAN+rVV10 points of a first look at a cluster, in the DFT code, 10 runs (105 to 106 atoms): 151 to 1,112 s each on 8 vCPUs (AMD EPYC, Intel Xeon).", "r²SCAN+rVV10 points of a first look at a cluster (first steps chosen on PET-MAD-S v1.6.0, corrected to them), in the DFT code, 6 runs (105 to 106 atoms): 155 to 307 s each on 8 vCPUs (AMD EPYC, Intel Xeon).", "r²SCAN+rVV10 points of a first look at a cluster (first steps chosen on PET-OMat-S v1.0.0, corrected to them), in the DFT code, 10 runs (105 to 106 atoms): 202 to 421 s each on 8 vCPUs (AMD EPYC, Intel Xeon).", "r²SCAN+rVV10 points that relax a cluster, in the DFT code, 8 runs (105 to 106 atoms): 249 to 2,862 s each on 8 vCPUs (AMD EPYC).", "r²SCAN+rVV10 points that relax a cluster (first steps chosen on PET-MAD-S v1.6.0, corrected to them), in the DFT code, 2 runs (106 atoms): 571 to 589 s each on 8 vCPUs (AMD EPYC).", "r²SCAN+rVV10 points that relax a cluster (first steps chosen on PET-OMat-S v1.0.0, corrected to them), in the DFT code, 3 runs (105 to 106 atoms): 1,263 to 1,393 s each on 8 vCPUs (AMD EPYC).", "r²SCAN+rVV10 points that relax a cluster, with the search for lower states, in the DFT code, 5 runs (105 to 106 atoms): 512 to 1,581 s each on 16 vCPUs (AMD EPYC, Intel Xeon).", "PBEsol points that relax a cluster, with the search for lower states, in the DFT code, 3 runs (105 to 106 atoms): 371 to 841 s each on 16 vCPUs (AMD EPYC).", "rev-vdW-DF2 points that relax a cluster, with the search for lower states, in the DFT code, 3 runs (105 to 106 atoms): 408 to 707 s each on 16 vCPUs (AMD EPYC).", "HSE06+D3(BJ) single point of a cluster on its slab, with the search for lower states, in the DFT code, 3 runs (105 to 106 atoms): 83 to 194 s each on one H200.", "r²SCAN+rVV10 single points of a cluster lifted off its slab, with the search for lower states, in the DFT code, 2 runs (2 atoms): 206 to 400 s each on 8 vCPUs (AMD EPYC).", "r²SCAN+rVV10 relaxation of a clean slab (104 atoms): 128 s on 16 vCPUs (AMD EPYC).", "test of whether clusters break a slab's bonds, on the learned potential PET-MAD-S v1.6.0 (108 atoms): 325 s on 4 vCPUs (AMD EPYC).", "test of whether clusters break a slab's bonds, on the learned potential PET-OMat-S v1.0.0 (108 atoms): 140 s on 4 vCPUs (AMD EPYC).", "drawing of a cluster's random starts, 14 runs (105 to 110 atoms): 1 to 3 s each on 4 vCPUs (AMD EPYC).", "r²SCAN+rVV10 points that relax a cluster, with the search for lower states (first steps chosen on PET-OMat-S v1.0.0, corrected to them), in the DFT code (105 atoms): 1,240 s on 16 vCPUs (Intel Xeon).", "PBEsol relaxation of a clean slab, 2 runs (104 atoms): 28 to 77 s each on 16 vCPUs (AMD EPYC).", "rev-vdW-DF2 relaxation of a clean slab, 2 runs (104 atoms): 52 to 108 s each on 16 vCPUs (AMD EPYC).", "r²SCAN+rVV10 single point of a clean slab, with the search for lower states, in the DFT code (104 atoms): 101 s on 16 vCPUs (AMD EPYC).", "r²SCAN+rVV10 states of a free atom in the DFT code (1 atoms): 275 s on 8 vCPUs (AMD EPYC).", "r²SCAN+rVV10 relaxation of a bulk metal in the DFT code, 2 runs (1 to 2 atoms): 14 to 17 s each on 8 vCPUs (AMD EPYC).", "r²SCAN+rVV10 single point of a clean slab, for its band edges, in the DFT code (104 atoms): 9 s on one H200.", "PBEsol single point of a clean slab, with the search for lower states, in the DFT code (104 atoms): 59 s on 16 vCPUs (AMD EPYC).", "PBEsol states of a free atom in the DFT code (1 atoms): 52 s on 8 vCPUs (AMD EPYC).", "PBEsol relaxation of a bulk metal in the DFT code, 2 runs (1 to 2 atoms): 7 to 13 s each on 8 vCPUs (AMD EPYC).", "rev-vdW-DF2 single point of a clean slab, with the search for lower states, in the DFT code (104 atoms): 75 s on 16 vCPUs (AMD EPYC).", "rev-vdW-DF2 states of a free atom in the DFT code (1 atoms): 67 s on 8 vCPUs (AMD EPYC).", "rev-vdW-DF2 relaxation of a bulk metal in the DFT code, 2 runs (1 to 2 atoms): 10 to 15 s each on 8 vCPUs (AMD EPYC).", "HSE06+D3(BJ) single point of a clean slab, with the search for lower states, in the DFT code (104 atoms): 43 s on one H200.", "HSE06+D3(BJ) states of a free atom in the DFT code (1 atoms): 136 s on 8 vCPUs (AMD EPYC).", "HSE06+D3(BJ) single point of a clean slab, for its band edges, in the DFT code (104 atoms): 10 s on one H100."]}